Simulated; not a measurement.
{"formula": "Ba2GdInS5", "space_group": "Cmc2_1", "property": "orbital make-up of the electronic states", "method": {"name": "r²SCAN+rVV10, with Löwdin's projections of the states", "program": "our DFT code", "known_error": "In our tests on 61 crystals, our DFT code and VASP agreed within 0.05 eV on a centre and 1 point on a share nine times in ten, but another choice of orbitals often changes a share by 10 to 60% of itself, and typically moves a centre by 0.1 eV, or by 0.3 for an early metal's d and 0.7 for a metal's p."}, "notes": ["Our DFT code projects the states on free atoms' orbitals, made orthogonal by Löwdin's method, and our own script averages over energy, so counts and shares are approximate.", "A shell's centre is the mean energy of the middle 80% of its filled states, over all its element's atoms, and its marks are the means around their 10% and 90% points. Its count includes its share of the bonds, so a formally empty shell has one too.", "r²SCAN puts Gd's filled 4f states about 3 eV too high, and its empty ones too low.", "Energies are from the valence-band top, and states are counted down to −12 eV, or −17 for Ba 5p, Gd 5d, In 5s, In 5p and S 3p. A shell may have gaps between its marks, so its centre is a mean and needn't be a level. Weight in a distant band can pull a mark far out, and the centre too.", "The shares of the highest filled and the lowest empty state are means over any states that are degenerate with them. Those within 0.3 eV can differ, since a flatter band nearby can outweigh that state.", "The rest of the states lies in shells that aren't named, such as most elements' outer s, or in no orbital, as between the atoms. Most metals' empty p shells aren't projected on, so their neighbours' counts and shares take in part of that weight.", "The empty d shell of Ba is projected on for the shares, and not for the counts.", "The d shells of Ba and Gd are wide enough to take in part of the neighbours' states, so their weight in the filled states can be too high.", "These states are calculated without spin–orbit coupling, which would split Ba 5p, Gd 4f and In 5p.", "The remaining notes are on the crystal's structure and ground state.", "The gap in r²SCAN+rVV10 is typically 20 to 30% too narrow, by our tests.", "r²SCAN+rVV10 can choose the wrong magnetic order, or give one to a crystal that really has none."], "values": {"filled_shells": {"Ba 5p": {"electrons_per_atom": 6.0, "centre_eV": -11.61, "lower_mark_eV": -12.4, "upper_mark_eV": -10.4}, "Gd 5d": {"electrons_per_atom": 1.8, "centre_eV": null, "lower_mark_eV": null, "upper_mark_eV": -0.8}, "Gd 4f": {"electrons_per_atom": 7.1, "centre_eV": -3.82, "lower_mark_eV": -3.9, "upper_mark_eV": -3.8}, "In 5s": {"electrons_per_atom": 0.9, "centre_eV": -6.08, "lower_mark_eV": -12.4, "upper_mark_eV": -3.8}, "In 5p": {"electrons_per_atom": 1.6, "centre_eV": null, "lower_mark_eV": null, "upper_mark_eV": -1.7}, "S 3p": {"electrons_per_atom": 5.0, "centre_eV": -1.46, "lower_mark_eV": -3.3, "upper_mark_eV": -0.5}}, "shares_within_0.3_eV_of_the_valence_band_top_percent": {"S 3p": 90, "Ba 5d": 3, "Gd 5d": 2, "Gd 4f": 1, "the rest": 3}, "shares_within_0.3_eV_of_the_conduction_band_bottom_percent": {"In 5s": 38, "S 3p": 23, "In 5p": 9, "Ba 5d": 7, "Gd 5d": 4, "Gd 4f": 1, "the rest": 18}, "shares_of_the_highest_filled_state_percent": {"S 3p": 92, "Gd 4f": 2, "Ba 5d": 2, "Gd 5d": 1, "In 5p": 1, "the rest": 2}, "shares_of_the_lowest_empty_state_percent": {"In 5s": 40, "S 3p": 19, "In 5p": 9, "Ba 5d": 7, "Gd 5d": 2, "the rest": 23}}, "structure": {"cell": {"a": 4.141, "b": 18.016, "c": 12.88}, "sites": [["Ba", "4a", 0, 0.1145, 0], ["Ba", "4a", 0, 0.1336, 0.3705], ["Gd", "4a", 0, 0.2121, 0.6651], ["In", "4a", 0, 0.4521, 0.2412], ["S", "4a", 0, 0.0497, 0.6329], ["S", "4a", 0, 0.2892, 0.0259], ["S", "4a", 0, 0.3163, 0.3105], ["S", "4a", 0, 0.359, 0.6823], ["S", "4a", 0, 0.4942, 0.912]], "relaxed_in": "r²SCAN+rVV10", "starting_structure": "a guess, made by putting other elements into a known structure and scaling its cell"}, "ground_state": {"method": "r²SCAN+rVV10", "program": "our DFT code", "energy_above_hull_meV_per_atom": 6, "magnetic_order": "antiferromagnetic"}, "notes_on_the_results": {"notes": ["Part of Gd 5d lies far down, among the s bands, which pull its lower mark down to −11.2 eV, and can pull its centre too, which comes out at −2.96 eV, so neither is given as a value.", "Part of In 5p lies far down, among the s bands, which pull its lower mark down to −12.2 eV, and can pull its centre too, which comes out at −5.48 eV, so neither is given as a value.", "The highest energy at which Ba 5p holds most of the states is −11.33 eV, with no empty range between that and the next filled states."]}, "run_times": {"this_property": ["Our DFT code, r²SCAN+rVV10 single point with density of states, 2 runs (36 atoms, 3×3×3 k-mesh, 210-point k-mesh for the density of states, spin-polarised): 4.8 to 12 min each on 16 vCPUs.", "Of these, the runs added for the analysis of the shells (methods run: r²SCAN+rVV10) used 3.1 vCPU-hours.", "Of these, the runs added for the analysis of the band edges (methods run: r²SCAN+rVV10) used 78 vCPU-minutes.", "A calculation may also rest on runs that weren't added for it."]}}